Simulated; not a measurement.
{"material": "amorphous Ge₃₄As₅Te₆₁", "family": "chalcogenide glasses", "design": {"Ge": 34, "As": 5, "Sb": 0, "Si": 0, "Ga": 0, "chalcogens": {"Te": 100}}, "nominal_atomic_percent": {"Ge": 34, "As": 5, "Te": 61.0}, "method": "One small cell of this glass, which a learned potential quenched from the melt. r²SCAN-D3 in the DFT code relaxed the atoms without spin, in a cell whose volume the potential had set, and HSE06 was run on the result. A gap lies between a cell's highest filled and lowest empty levels at Γ. The gap without tail states leaves about four orbitals per hundred atoms out of each band. The formation energy is from the elements' crystals, with no correction. The quench is many orders of magnitude faster than any real melt's, and the glass has no hydrogen or pores, so a deposited film may be denser or lighter. This composition may crystallise or unmix when it is really melted. In tests r²SCAN-D3 lowered the potential's resting cells by 20 to 75 meV/atom, so the potential's structures are approximate.", "check_against_measurements": "None of these values has been checked against measurements.", "atoms_in_the_cell": {"As": 4, "Ge": 27, "Te": 49}, "shows_crystalline_order": false, "formation_energy_ev_per_atom": 0.067, "r2scan_gap_ev": 0.445, "r2scan_gap_without_tail_states_ev": 0.869, "hse06_gap_ev": 0.697, "hse06_gap_without_tail_states_ev": 1.186, "relaxation": {"converged": true, "steps": 24, "energy_change_ev": -2.528, "largest_force_left_ev_per_angstrom": 0.047}, "structure_from_the_learned_potential": {"cubic_cell_side_angstrom": 13.882, "positions_angstrom": {"As": [[3.717, 6.399, 1.017], [2.156, 9.048, 5.623], [9.431, 1.38, 10.109], [9.131, 2.939, 12.04]], "Ge": [[13.664, 10.466, 2.882], [1.152, 13.097, 7.937], [5.329, 7.325, 5.241], [12.022, 5.46, 10.076], [3.898, 13.421, 10.629], [11.549, 3.537, 7.079], [7.001, 1.026, 9.841], [3.849, 4.136, 2.047], [8.449, 11.013, 0.323], [13.664, 11.586, 12.142], [6.195, 8.609, 1.372], [4.728, 0.56, 7.069], [13.701, 3.932, 3.847], [8.112, 9.844, 4.539], [10.025, 13.231, 11.402], [3.99, 7.022, 10.922], [6.232, 2.513, 3.857], [1.192, 6.096, 7.887], [9.778, 2.949, 2.246], [1.643, 5.935, 13.634], [10.652, 11.825, 1.099], [11.523, 5.611, 13.525], [8.274, 1.645, 6.296], [1.798, 10.323, 11.429], [6.724, 8.752, 8.178], [13.621, 9.231, 6.109], [13.066, 12.677, 4.032]], "Te": [[11.898, 11.833, 10.228], [3.637, 5.48, 8.868], [6.768, 6.326, 7.31], [8.512, 3.715, 4.56], [5.441, 9.152, 10.427], [7.942, 4.977, 10.873], [1.069, 13.817, 12.622], [6.563, 11.224, 2.123], [12.768, 11.691, 6.551], [5.998, 12.721, 8.77], [5.92, 2.668, 1.283], [12.215, 2.099, 2.501], [11.211, 7.463, 11.765], [2.869, 12.529, 5.86], [13.466, 6.208, 1.321], [3.912, 10.806, 12.963], [5.294, 5.796, 12.879], [11.677, 5.215, 5.11], [5.464, 1.425, 11.857], [1.756, 3.597, 12.536], [7.443, 7.376, 3.504], [2.277, 9.716, 3.078], [13.818, 3.733, 8.434], [2.756, 1.363, 8.964], [4.271, 4.064, 4.64], [5.783, 10.032, 6.06], [10.447, 12.321, 3.615], [13.188, 7.953, 8.359], [11.825, 3.41, 12.045], [8.499, 8.467, 13.834], [2.509, 12.543, 0.766], [9.847, 4.954, 8.562], [1.759, 6.441, 5.325], [1.451, 7.651, 11.577], [9.919, 8.682, 6.356], [12.279, 8.513, 3.965], [10.834, 1.046, 6.737], [7.852, 11.859, 11.812], [6.677, 0.058, 4.803], [8.525, 0.942, 1.055], [11.161, 0.18, 13.669], [2.131, 0.509, 3.817], [9.081, 9.666, 8.76], [0.793, 2.097, 5.691], [6.47, 2.807, 7.977], [9.394, 5.269, 1.098], [1.881, 2.587, 1.261], [12.655, 10.199, 0.391], [2.397, 10.905, 8.969]]}}, "structure_relaxed_by_dft": {"cubic_cell_side_angstrom": 13.882, "positions_angstrom": {"As": [[3.65, 6.528, 0.838], [1.909, 8.682, 5.496], [9.731, 1.487, 10.091], [9.287, 2.927, 12.096]], "Ge": [[13.505, 10.239, 2.958], [1.104, 13.156, 8.051], [5.412, 7.559, 5.406], [12.503, 5.493, 10.151], [4.206, 13.392, 10.552], [11.278, 3.232, 7.193], [7.271, 1.257, 9.66], [3.673, 4.215, 1.918], [8.523, 10.895, 0.153], [13.868, 11.688, 12.317], [6.312, 8.522, 1.525], [4.394, 0.775, 6.949], [13.381, 3.422, 4.055], [8.107, 10.11, 4.943], [10.241, 13.316, 11.396], [4.126, 7.047, 10.882], [5.957, 2.565, 3.613], [1.232, 5.687, 7.818], [9.665, 2.798, 2.09], [1.599, 5.951, 13.473], [10.659, 11.892, 0.947], [11.632, 5.658, 13.523], [8.116, 1.673, 5.934], [1.914, 10.311, 11.554], [6.659, 9.246, 8.551], [13.352, 8.936, 5.916], [13.073, 12.473, 4.116]], "Te": [[12.136, 11.761, 10.343], [4.168, 5.999, 8.499], [6.9, 6.761, 7.642], [8.307, 3.716, 4.226], [5.652, 9.145, 10.96], [8.34, 4.944, 10.781], [1.393, 13.852, 12.934], [6.636, 11.219, 1.892], [12.702, 11.359, 6.576], [6.171, 13.04, 8.489], [5.752, 2.453, 1.034], [11.817, 1.6, 2.909], [11.461, 7.474, 11.707], [2.771, 12.697, 5.894], [13.545, 6.363, 1.264], [3.836, 10.67, 13.286], [5.104, 5.499, 12.788], [11.466, 4.913, 5.222], [5.727, 1.963, 11.52], [1.535, 3.84, 12.051], [7.641, 7.666, 3.813], [2.071, 9.23, 2.926], [13.627, 3.212, 8.267], [2.667, 1.263, 9.241], [4.269, 4.324, 4.548], [5.617, 10.245, 6.347], [10.45, 12.078, 3.479], [13.398, 7.711, 8.209], [12.025, 3.448, 12.094], [8.542, 8.341, 13.843], [2.384, 12.389, 1.176], [10.169, 5.215, 8.691], [1.538, 6.095, 5.187], [1.505, 7.63, 11.34], [9.53, 8.535, 6.691], [11.977, 8.221, 3.813], [10.422, 0.762, 6.678], [7.983, 12.039, 11.731], [6.416, 0.154, 4.654], [8.219, 0.934, 1.02], [11.381, 0.193, 13.611], [2.2, 0.957, 3.367], [9.109, 9.981, 9.021], [0.808, 1.889, 5.788], [6.89, 3.04, 7.747], [9.492, 5.289, 1.102], [1.195, 3.179, 1.856], [12.673, 10.191, 0.386], [2.611, 11.062, 9.154]]}}, "run_times": ["a learned potential's quench at 0.5 K/ps in LAMMPS, 4 melts to a run, 4 runs (400 atoms): 5,965 to 6,029 s each on 4 vCPUs (AMD EPYC).", "a learned potential's quench of 6 small cells in LAMMPS (80 atoms): 280 s on 4 vCPUs (AMD EPYC).", "r²SCAN-D3 relaxation, 6 runs (79 to 80 atoms): 212 to 357 s each on 16 vCPUs (AMD EPYC, Intel Xeon).", "r²SCAN-D3 single point, 6 runs (79 to 80 atoms): 10 to 18 s each on 16 vCPUs (AMD EPYC).", "HSE06 single point, 6 runs (79 to 80 atoms): 38 to 54 s each on 16 vCPUs (AMD EPYC, Intel Xeon)."]}